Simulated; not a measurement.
{"formula": "Ca3PtZn8", "space_group": "R-3m", "property": "Bader charges", "method": {"name": "r²SCAN, with Bader's analysis of the density", "program": "our DFT code", "known_error": "In our tests on over 100 crystals, our DFT code's and VASP's mean charges of an element differed by 0.01 e in the median, and by about 0.3 e at most, in perchlorates, where our DFT code's match a calculation with all the electrons."}, "notes": ["Sites are numbered by element in the order of the structure's list, and are given only where an element's atoms differ by 0.05 e or more.", "A Bader charge is not an oxidation state: in a salt it's usually smaller, and in an alloy it also counts how the atoms share the space.", "Our own script averages the atoms' charges, and gives any maximum of the density on a bond between two like atoms of a non-metal or metalloid to those atoms.", "Electrons between the atoms, as in an electride, count as an atom's unless the density has a maximum there.", "The values leave out spin–orbit coupling."], "structure": {"cell": {"a": 5.387, "c": 25.79}, "sites": [["Ca", "3a", 0, 0, 0], ["Ca", "6c", 0, 0, 0.1446], ["Pt", "3b", 0, 0, 0.5], ["Zn", "6c", 0, 0, 0.3325], ["Zn", "18h", 0.1656, 0.8344, 0.4152]], "relaxed_in": "r²SCAN", "starting_structure": "a guess, made by putting other elements into another crystal's structure, and relaxing or resizing it with learned potentials"}, "values": {"mean_charges_e": {"Ca": 1.35, "Pt": -1.57, "Zn": -0.31}, "charges_of_unlike_sites_e": {"Zn1": -0.27, "Zn2": -0.32}, "mean_basin_volumes_Å3": {"Ca": 13.9, "Pt": 27.2, "Zn": 18.4}}, "ground_state": {"method": "r²SCAN", "program": "our DFT code", "energy_above_hull_meV_per_atom": 1, "magnetic_order": "none"}, "run_times": {"this_property": ["Our DFT code, r²SCAN single point with Bader charges (12 atoms, 500 k-points): 32 s on 4 vCPUs (AMD EPYC)."]}}